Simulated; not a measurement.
{"property": "how strain changes a point defect's energies", "host": "rutile GeO2", "formula": "GeO2", "defect": "Rh on a site of Ge", "symbol": "Rh_Ge", "method": "Plane-wave PAW DFT, in a supercell of 144 sites with one k-point away from Γ, Gaussian smearing of 0.01 eV and no symmetry, at 0 K and without vibrations, dispersion or spin–orbit coupling. Each charge starts from its own lowest site, structure and spin, which a search of many sites, rebonded shapes and random moves had found in r²SCAN and HSE06, without strain. HSE06 relaxed the atoms to 0.005 eV/Å without strain, and to 0.01 at each strain of the series. DD-r²SCAN and r²SCAN each moved the atoms again, without strain. Each method has its own lattice and elastic constants, and its cutoff's middle is 510 eV in HSE06, 570 eV in DD-r²SCAN and 570 eV in r²SCAN. DD-r²SCAN is a dielectric-dependent global hybrid on r²SCAN, whose 24.9% of exact exchange is the inverse of r²SCAN's optical permittivity. G₀W₀ gives only the slope of the host's gap, on r²SCAN's orbitals and lattice and among 4×4×4 k-points, and warned that its gap or screening isn't converged. Each relaxed cell was searched for lower electronic states, with an open shell's net spin held. A strained one starts from the unstrained structure and magnetic order, so another form may come lower under strain. Dipoles come from the stress less the perfect supercell's, averaged over the defect's own symmetry. Charged formation energies have Kumagai and Oba's correction, with r²SCAN's static permittivity and its slope in the strain. Their dipoles take the band edge's own slope, in place of the program's estimated offset.", "known_error": "Against measurements, and as a share of their mean size, HSE06 missed the volumes of 12 dopants in Si, Ge, GaAs and diamond by 20% on average, the pressure shifts of 16 levels in Si, Ge, GaAs and InP by 19%, and the traceless dipoles of 6 defects in Si and diamond by 26%, with every clear sign right. Most of those levels' shifts are largely the band's own. No other host was checked, and so no oxide or nitride.", "definitions": "Strain and stress are positive in tension. The conventional cell's a lies along x and its b in the plane of x and y, and tensors are listed as xx, yy, zz, yz, xz and xy. The elastic dipole is minus the formation energy's slope in the strain, with the atoms' chemical potentials fixed. The relaxation volume is that energy's slope in the pressure, where 1 Å³ is 6.24 meV/GPa. It's the crystal's change of volume at a fixed number of sites. An atom's listed neighbours are only its nearest, and may leave out bonds that are over about a tenth longer. A charged defect's values depend on where its electrons go, and have the Fermi level tied to the valence band's top unless they name the conduction band. Where a strain splits either edge, dipoles and slopes take its mean, while the series takes the highest valence state and the lowest conduction one. Under biaxial strain the crystal is a film on the named plane with a free face, and under uniaxial stress a bar along the named direction with free sides, both by linear elasticity. The values hold only for the printed form and its copies under the host's symmetry. Any form on an unlike site or along an unlike bond wasn't strained, though it can lie close in energy and have slopes of the other sign.", "notes": ["All the methods share a supercell and k-point that needn't have the host's symmetry. Where an unpaired electron has nearly equal orbitals to choose from, that can pick one or turn the dipole."], "host_crystal": {"space_group": "P4_2/mnm", "a_b_c_Å": {"HSE06": [4.408, 4.408, 2.861], "DD-r²SCAN": [4.369, 4.369, 2.844], "r²SCAN": [4.412, 4.412, 2.87]}, "volume_per_atom_Å3": {"HSE06": 9.27, "DD-r²SCAN": 9.05, "r²SCAN": 9.31}, "bulk_modulus_GPa": {"HSE06": 244, "DD-r²SCAN": 274, "r²SCAN": 241}, "elastic_constants_in_HSE06_GPa": {"C11": 330, "C12": 179, "C13": 183, "C33": 603, "C44": 158, "C66": 261}, "band_gap_eV": {"HSE06": 3.85, "DD-r²SCAN": 5.43, "r²SCAN": 2.5}, "gap_under_pressure_meV_per_GPa": {"HSE06": 52.8, "DD-r²SCAN": 52.1, "r²SCAN": 51.4, "G₀W₀": 64.3}, "dipole_to_add_per_unit_charge_for_the_conduction_band_in_HSE06_eV": [11.6, 11.6, 20.1, 0.0, 0.0, 0.0]}, "states": [{"charge": 1, "net_spin_μB": 2, "structure_in_HSE06": {"point_group_within_0.04_Å": "mmm", "in_words": "One Rh has 6 O at 1.91 to 1.92 Å, and lies on a site of Ge, which in the perfect crystal has 6 neighbours at a mean 1.89 Å. The largest moments, in μB, are 1.06 on Rh, 0.15 on O, 0.15 on O and 0.15 on O.", "nearest_atoms_Å": ["Rh 0.00 0.00 0.00", "O -1.35 -1.35 0.00", "O 1.35 1.35 0.00", "O 0.86 -0.86 1.48", "O -0.86 0.86 -1.48", "O -0.86 0.86 1.48", "O 0.86 -0.86 -1.48"]}, "Bader_charges_and_volumes_in_HSE06": "Rh +1.98 e and 9.6 Å³; the perfect host's Ge +2.64 e and 5.9 Å³; the perfect host's O -1.32 e and 11.0 Å³", "elastic_dipole_eV": {"HSE06": [4.4, 4.4, 9.0, 0.0, 0.0, -1.3], "DD-r²SCAN": [4.9, 4.9, 10.1, 0.0, 0.0, -1.1], "r²SCAN": [4.9, 4.9, 10.1, 0.0, 0.0, -0.9]}, "relaxation_volume_Å3": {"HSE06": 3.3, "DD-r²SCAN": 3.4, "r²SCAN": 3.8}, "relaxation_volume_with_the_Fermi_level_at_the_conduction_band_Å3": {"HSE06": 11.8, "DD-r²SCAN": 11.7, "r²SCAN": 12.0}, "slopes_of_the_formation_energy": {"meV_per_%_of_biaxial_strain": {"(0 0 1)": {"HSE06": -34, "DD-r²SCAN": -36, "r²SCAN": -37}}, "meV_per_%_of_strain_under_uniaxial_stress": {"[1 0 0]": {"HSE06": -9, "DD-r²SCAN": -10, "r²SCAN": -10}}}}, {"charge": 0, "net_spin_μB": 1, "structure_in_HSE06": {"point_group_within_0.04_Å": "mmm", "in_words": "One Rh has 6 O at 1.93 to 1.95 Å, and lies on a site of Ge, which in the perfect crystal has 6 neighbours at a mean 1.88 Å. The largest moments, in μB, are 0.67 on Rh.", "nearest_atoms_Å": ["Rh 0.00 0.00 0.00", "O -1.36 1.36 0.00", "O 1.36 -1.36 0.00", "O -0.87 -0.87 -1.51", "O 0.87 0.87 -1.51", "O -0.87 -0.87 1.51", "O 0.87 0.87 1.51"]}, "Bader_charges_and_volumes_in_HSE06": "Rh +1.82 e and 10.0 Å³", "elastic_dipole_eV": {"HSE06": [3.7, 3.7, 10.4, 0.0, 0.0, -0.3], "DD-r²SCAN": [4.7, 4.7, 11.5, 0.0, 0.0, -0.4], "r²SCAN": [4.5, 4.5, 11.1, 0.0, 0.0, -0.5]}, "relaxation_volume_Å3": {"HSE06": 3.1, "DD-r²SCAN": 3.4, "r²SCAN": 3.7}, "slopes_of_the_formation_energy": {"meV_per_%_of_biaxial_strain": {"(0 0 1)": {"HSE06": -12, "DD-r²SCAN": -24, "r²SCAN": -22}}, "meV_per_%_of_strain_under_uniaxial_stress": {"[1 0 0]": {"HSE06": -3, "DD-r²SCAN": -6, "r²SCAN": -6}}}}, {"charge": -1, "net_spin_μB": 0, "structure_in_HSE06": {"point_group_within_0.1_Å": "mmm", "in_words": "One Rh has 6 O at 1.98 Å, and lies on a site of Ge, which in the perfect crystal has 6 neighbours at a mean 1.88 Å.", "nearest_atoms_Å": ["Rh 0.00 0.00 0.00", "O -0.88 -0.88 -1.54", "O 0.88 0.88 -1.54", "O -1.40 1.40 0.00", "O 1.40 -1.40 0.00", "O -0.88 -0.88 1.54", "O 0.88 0.88 1.54"]}, "Bader_charges_and_volumes_in_HSE06": "Rh +1.52 e and 10.9 Å³", "elastic_dipole_eV": {"HSE06": [7.0, 7.0, 12.7, 0.0, 0.0, -2.2], "DD-r²SCAN": [8.5, 8.5, 13.8, 0.0, 0.0, -2.5], "r²SCAN": [7.5, 7.5, 13.1, 0.0, 0.0, -2.3]}, "relaxation_volume_Å3": {"HSE06": 5.2, "DD-r²SCAN": 5.5, "r²SCAN": 5.6}, "relaxation_volume_with_the_Fermi_level_at_the_conduction_band_Å3": {"HSE06": -3.3, "DD-r²SCAN": -2.9, "r²SCAN": -2.6}, "slopes_of_the_formation_energy": {"meV_per_%_of_biaxial_strain": {"(0 0 1)": {"HSE06": -64, "DD-r²SCAN": -85, "r²SCAN": -70}}, "meV_per_%_of_strain_under_uniaxial_stress": {"[1 0 0]": {"HSE06": -18, "DD-r²SCAN": -22, "r²SCAN": -19}}}}], "levels": [{"transition": "(+1/0)", "above_the_valence_band_eV": {"HSE06": 0.69, "DD-r²SCAN": 1.14, "r²SCAN": 0.25}, "growth_of_its_distance_from_the_valence_band_meV_per_GPa": {"HSE06": -2, "DD-r²SCAN": 0, "r²SCAN": -1}, "growth_of_its_distance_from_the_conduction_band_meV_per_GPa": {"HSE06": 54, "DD-r²SCAN": 52, "r²SCAN": 52}}, {"transition": "(0/-1)", "above_the_valence_band_eV": {"HSE06": 1.93, "DD-r²SCAN": 2.5, "r²SCAN": 1.37}, "growth_of_its_distance_from_the_valence_band_meV_per_GPa": {"HSE06": 13, "DD-r²SCAN": 13, "r²SCAN": 12}, "growth_of_its_distance_from_the_conduction_band_meV_per_GPa": {"HSE06": 40, "DD-r²SCAN": 39, "r²SCAN": 39}}], "agreement_of_the_methods": "Each of the defect's volumes and slopes has 3 methods. Of the 13 that aren't close to zero, they agree on every sign, and their range is a median 9% of the largest size. They agree on the order of the charges' volumes.", "series_in_HSE06": {"hydrostatic_pressure": {"volume_change_%": [-1.5, 0.0, 1.5], "pressure_GPa": [3.84, 0.0, -3.49], "band_gap_eV": [4.052, 3.854, 3.665], "charge_+1": {"change_in_formation_energy_meV": [78, 0, -76], "the_same_at_the_conduction_band_meV": [276, 0, -265], "mean_distance_from_Rh_to_its_6_nearest_O_Å": [1.905, 1.912, 1.919]}, "charge_0": {"change_in_formation_energy_meV": [74, 0, -68], "mean_distance_from_Rh_to_its_6_nearest_O_Å": [1.935, 1.942, 1.95]}, "charge_-1": {"change_in_formation_energy_meV": [122, 0, -114], "mean_distance_from_Rh_to_its_6_nearest_O_Å": [1.971, 1.98, 1.989]}, "(+1/0)_above_the_valence_band_eV": [0.687, 0.691, 0.699], "(0/-1)_above_the_valence_band_eV": [1.983, 1.935, 1.888]}, "biaxial_strain_on_(0 0 1)": {"strain_%": [-2.0, -1.0, 0.0, 1.0, 2.0], "stress_GPa": [-8.97, -4.23, 0.0, 3.73, 6.98], "volume_change_per_unit_strain": 1.39, "band_gap_eV": [4.126, 3.977, 3.854, 3.756, 3.685], "rise_of_the_valence_top_beyond_its_mean_slope_meV": [-15, -4, 0, -4, -15], "charge_+1": {"change_in_formation_energy_meV": [64, 33, 0, -34, -68], "the_same_at_the_conduction_band_meV": [336, 156, 0, -132, -237], "mean_distance_from_Rh_to_its_6_nearest_O_Å": [1.901, 1.907, 1.912, 1.918, 1.923]}, "charge_0": {"change_in_formation_energy_meV": [49, 18, 0, -5, 2], "mean_distance_from_Rh_to_its_6_nearest_O_Å": [1.93, 1.936, 1.942, 1.948, 1.954]}, "charge_-1": {"change_in_formation_energy_meV": [172, 75, 0, -53, -84], "mean_distance_from_Rh_to_its_6_nearest_O_Å": [1.965, 1.973, 1.98, 1.987, 1.994]}, "(+1/0)_above_the_valence_band_eV": [0.677, 0.677, 0.691, 0.72, 0.762], "(0/-1)_above_the_valence_band_eV": [2.058, 1.992, 1.935, 1.887, 1.848]}, "uniaxial_stress_along_[1 0 0]": {"strain_%": [-1.0, 0.0, 1.0], "stress_GPa": [-2.19, 0.0, 2.19], "volume_change_per_unit_strain": 0.38, "band_gap_eV": [3.891, 3.854, 3.829], "rise_of_the_valence_top_beyond_its_mean_slope_meV": [-7, 0, -6], "charge_+1": {"change_in_formation_energy_meV": [1, 0, -16], "the_same_at_the_conduction_band_meV": [38, 0, -41], "mean_distance_from_Rh_to_its_6_nearest_O_Å": [1.911, 1.912, 1.914]}, "charge_0": {"change_in_formation_energy_meV": [2, 0, -4], "mean_distance_from_Rh_to_its_6_nearest_O_Å": [1.941, 1.942, 1.944]}, "charge_-1": {"change_in_formation_energy_meV": [23, 0, -13], "mean_distance_from_Rh_to_its_6_nearest_O_Å": [1.978, 1.98, 1.982]}, "(+1/0)_above_the_valence_band_eV": [0.693, 0.691, 0.704], "(0/-1)_above_the_valence_band_eV": [1.955, 1.935, 1.926]}}, "run_times": ["HSE06 relaxation and search for lower states of the perfect supercell, in the DFT code (144 atoms): 21 s on one H200.", "HSE06 relaxation and search for lower states, in the DFT code, 3 runs (144 atoms): 27 to 41 s each on one H100.", "HSE06 relaxations and searches for lower states under strain of the perfect supercell, in the DFT code, 2 runs (144 atoms): 35 to 42 s each on one H200.", "HSE06 relaxations and searches for lower states under strain of the perfect supercell, in the DFT code (144 atoms): 75 s on one H100.", "HSE06 relaxations and searches for lower states under strain, in the DFT code, 3 runs (144 atoms): 180 to 284 s each on one H100.", "DD-r²SCAN relaxation and search for lower states of the perfect supercell, in the DFT code (144 atoms): 28 s on one H200.", "DD-r²SCAN relaxation and search for lower states, in the DFT code, 3 runs (144 atoms): 46 to 51 s each on one H100.", "r²SCAN relaxation and search for lower states of the perfect supercell, in the DFT code (144 atoms): 155 s on 8 vCPUs (Intel Xeon).", "r²SCAN relaxation and search for lower states, in the DFT code, 3 runs (144 atoms): 362 to 1,382 s each on 8 vCPUs (AMD EPYC 9755, Intel Xeon)."]}